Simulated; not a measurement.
{"reaction": "Pt(CH3)2(cod) + N2H4 → Pt(NH2NH)(CH3)(cod) + CH4", "what": "Protolysis in the gas: the NH2NH of N2H4 takes the place of CH3 on Pt, and that leaves with its H.", "abbreviations": {"cod": "1,5-cyclooctadiene, C8H12"}, "about": "One reaction of two uncharged molecules in the gas. The first is a precursor for atomic layer or chemical vapour deposition, a fragment of one or the product of its earlier exchanges, and the other a co-reactant, etchant, by-product or radical that it may meet. Such reactions run where doses overlap, and are only analogues of those on a surface. The reaction was listed by rule, so the same pair may react faster in another way, and its molecules may never have been made. Each is taken as a monomer, though some, such as BH3 and many of Al's, dimerise. Formulas show which atoms are joined, and no multiple bonds.", "method": {"program": "PySCF 2.15.1, in Gaussian basis sets with density fitting. Elements beyond Kr have scalar-relativistic core potentials, and lighter ones no relativity.", "search": "The learned potential OrbMol-v2 searched each molecule's shapes, conformers and spins. It sought the path from random guesses with the bonds half made, and by drawing the free molecules together, and followed each saddle down on both sides. Isomers of one complex are taken to interconvert freely.", "structures": "The lowest few forms of each molecule and the lowest path's saddles were relaxed in ωB97X-D3(BJ), in def2-TZVP with def2-SVP on C and H. So were that path's intermediates, and the reactants' complex and the deepest one where the potential binds them by over 34 kJ/mol, in one whole spin. That functional also gave the harmonic vibrations (by finite differences), the dipoles, the Mayer bond orders and the Hirshfeld charges, whose free atoms are spherical, spin-restricted Hartree–Fock ones.", "energies": "Single points on those structures in def2-TZVPD, with no counterpoise correction. ωB97M-V is the main method, and each molecule has the spin that is lowest in it. Open shells are unrestricted, and so is a singlet saddle, pair's complex or molecule with a partly filled d shell, where ωB97X-D3(BJ) finds that lower. Those states were tested for stability only in that functional, from which the others start. The d⁰ molecules of Cr, Ru and Os were tested too, unless a doubt says otherwise, but are taken as open shells only where all four functionals prefer that by 8 kJ/mol or more, since exact exchange favours it. Other singlet molecules are restricted and untested. r²SCAN has no exact exchange, and usually puts barriers too low. Spin–orbit coupling is left out, but for the levels of free O, OH and halogen atoms, which are from separate first-order PBE0 runs in our DFT code.", "thermal_terms": "Ideal gases at 1 bar, of rigid rotors with unscaled harmonic vibrations, each in one conformer. The entropy of modes under about 100 cm⁻¹ is damped by Grimme's formula. All the methods share these terms.", "rates": "Transition-state theory from the free reactants over each saddle, with Eckart's tunnelling. That is in series with their meeting, as hard spheres 5 Å across, and with the products' parting, by detailed balance with such a meeting (or for a single product, with its falling apart at kT/h). They're forward rates, in the limit of high pressure, with any complex in a steady state. An error of 10 kJ/mol changes one eightfold at 300 °C. The shared entropies' error can be tenfold too, and isn't in the spread."}, "known_errors": ["Against measurements on small molecules, ωB97M-V missed three of our five marks. Its reaction enthalpies are off by 7 kJ/mol on average (8%) in 27 cases with no transition metal, which passed, and by 20 (24%) in 14 with one, which missed. Its 16 rates of abstraction are off threefold on average, which passed. Its 12 other rates are off twentyfold, and their changes between like cases by 106%, which missed. The worst are its only two of transition metals: Ti(NMe2)4 with NH3 is ten million times too slow, for no known reason, and Fe(CO)4 with H2, which changes spin, 20,000 times too fast. Its 20 activation energies are off by 7 kJ/mol (42%), which missed. In that order CCSD(T), which lacks that Ti case, is off by 6%, 16%, elevenfold, eightfold and 21%. Four more cases have no calculated rate. Nearly all the rates are of silanes and germanes, and none is of Mo, W, Ru, Rh or Ir, nor of an exchange between centres, a silylation, an addition to an oxo or a transfer of O.", "In 47 random cases with a rate, most of them small, a separate search from other random starts gave one over ten times higher in 1 (2%), by 300,000 times, and over ten times lower in 2.", "DFT refines only the potential's lowest saddle for a stage, unless that fails. "], "molecules": {"Pt(CH3)2(cod)": {"spin": "singlet", "reacting_bonds": ["Pt–C 2.06 Å, order 0.93"], "charges_e": ["Pt +0.36"], "dipole_D": 3.82, "symmetry_number": 2}, "N2H4": {"spin": "singlet", "reacting_bonds": ["H–N 1.02 Å, order 0.99"], "dipole_D": 2.04, "symmetry_number": 2}, "Pt(NH2NH)(CH3)(cod)": {"spin": "singlet", "reacting_bonds": ["Pt–N 1.96 Å, order 0.83"], "charges_e": ["Pt +0.41"], "dipole_D": 2.05, "symmetry_number": 1}, "CH4": {"spin": "singlet", "reacting_bonds": ["H–C 1.10 Å, order 1.00"], "dipole_D": 0.0, "symmetry_number": 12}}, "reaction_enthalpy_at_298_K_kJ_mol": {"ωB97M-V": -30.9, "PW6B95-D3(BJ)": -36.3, "PBE0-D3(BJ)": -34.2, "r²SCAN-D4": -43.0, "range": "12.1 kJ/mol, 34% of their mean size", "signs": "agree"}, "of_which_zero_point_kJ_mol": -3.5, "reaction_entropy_at_298_K_J_mol_K": -28.3, "ωB97M-V_reaction_free_energy_at_1_bar_kJ_mol": {"100 °C": -20.3, "200 °C": -17.4, "300 °C": -14.4, "400 °C": -11.5}, "paths": [{"whole_spin": "singlet", "tries": 188, "path": "The lowest found. A lower one may exist.", "stages": [{"imaginary_mode_cm-1": "1569i", "enthalpy_over_the_free_reactants_at_298_K_kJ_mol": {"ωB97M-V": 147.4, "PW6B95-D3(BJ)": 149.1, "PBE0-D3(BJ)": 134.5, "r²SCAN-D4": 128.3, "range": "20.8 kJ/mol, 15% of their mean size", "signs": "agree"}, "of_which_zero_point_kJ_mol": -7.9, "entropy_at_298_K_J_mol_K": -177.4, "parting": ["Pt–C 2.46 Å, order 0.45", "H–N 1.30 Å, order 0.39"], "forming": ["Pt–N 2.19 Å, order 0.43; summed over that group's 2 donor atoms, 0.46", "H–C 1.42 Å, order 0.49"], "charge_on_the_first_reactants_atoms_e": 0.07, "structure_Å": "Pt 0.00 0.00 0.00; C 0.50 2.17 -1.04; H 1.13 2.95 -0.57; H -0.18 2.66 -1.77; H 1.17 1.53 -1.64; C -1.53 -0.21 -1.35; H -1.73 0.75 -1.84; H -1.30 -0.96 -2.13; H -2.44 -0.53 -0.82; C 2.02 0.39 1.01; H 2.07 1.48 1.03; C 1.22 -0.22 1.95; H 0.66 0.45 2.61; C 1.31 -1.69 2.33; H 2.34 -2.04 2.16; H 1.14 -1.77 3.41; C 0.30 -2.56 1.57; H 0.64 -3.61 1.55; H -0.66 -2.56 2.11; C 0.02 -2.06 0.17; H -0.88 -2.51 -0.27; C 1.03 -1.62 -0.77; H 0.79 -1.78 -1.83; C 2.53 -1.64 -0.47; H 2.77 -2.48 0.20; H 3.08 -1.84 -1.40; C 3.03 -0.31 0.12; H 3.27 0.38 -0.70; H 3.97 -0.46 0.69; N -1.05 1.99 2.21; H -1.54 1.39 2.87; H -1.42 2.93 2.33; N -1.28 1.54 0.88; H -2.27 1.46 0.66; H -0.47 1.98 -0.02"}]}], "rates": {"°C": [100, 200, 300, 400], "log10_rate_constant_cm3_per_molecule_and_s": {"ωB97M-V": [-35.4, -31.3, -28.4, -26.4], "PW6B95-D3(BJ)": [-35.6, -31.5, -28.6, -26.5], "PBE0-D3(BJ)": [-33.6, -29.8, -27.3, -25.4], "r²SCAN-D4": [-32.7, -29.2, -26.7, -24.9], "range": [2.9, 2.3, 1.9, 1.6]}, "ωB97M-V_log10_chance_per_collision": [-26.0, -21.9, -19.1, -17.1], "ωB97M-V_limited_at_300_°C_by": "a saddle", "ωB97M-V_tunnelling_factor_at_the_highest_saddle": [9.4, 3.2, 2.1, 1.7]}, "run_times": ["search over shapes, conformers and spins, with the learned potential OrbMol-v2, 2 runs (29 to 30 atoms): 180 to 228 s each on 16 vCPUs (AMD EPYC).", "ωB97X-D3(BJ) relaxations and vibrations, and single points in four functionals, in PySCF (29 atoms): 2,460 s on 8 vCPUs (AMD EPYC).", "search over shapes, conformers and spins, with the learned potential OrbMol-v2, 2 runs (5 to 6 atoms): 9 to 16 s each on 4 vCPUs (AMD EPYC, Intel Xeon).", "ωB97X-D3(BJ) relaxations and vibrations, and single points in four functionals, in PySCF, 2 runs (5 to 6 atoms): 15 to 35 s each on 4 vCPUs (AMD EPYC).", "ωB97X-D3(BJ) relaxations and vibrations, and single points in four functionals, in PySCF (30 atoms): 3,436 s on 16 vCPUs (AMD EPYC).", "search for a reaction's path, with the learned potential OrbMol-v2, 2 runs (35 atoms): 2,085 to 2,372 s each on 16 vCPUs (AMD EPYC).", "ωB97X-D3(BJ) saddle search and vibrations, and single points in four functionals, in PySCF (35 atoms): 3,993 s on 16 vCPUs (AMD EPYC)."]}